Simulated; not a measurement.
{"series": "Local modes of In_Ga–H_i in wurtzite GaN, by charge", "what_changes": "the charge", "about": "These values are gathered from the members' own records, and the series may have further members that aren't given here. A pair of members is compared in the methods that have both. The methods disagree on it if two put it in opposite orders, each by more than any stated margin, and it's otherwise too close to tell if one is within that margin. Signs are counted likewise. A percentage is null where the mean size is within the margin. Agreement between methods doesn't show that they're right.", "quantities": [{"quantity": "the harmonic wavenumber of the highest local vibrational mode of the defect's light atoms and their neighbours, in cm⁻¹", "methods_and_checks": ["Plane-wave PAW DFT in VASP, by finite displacements, in cells of 64 to 224 sites. Each method relaxes the defect itself, on one fixed lattice. A mode counts as local only outside the host's phonon bands, so a defect with none may still vibrate faster than one whose mode lies in a gap between them. Another method's value is for the mode that is highest in r²SCAN, though it may not be that method's own highest. It's r²SCAN's value times their ratio, which may be from a smaller cell or fewer k-points. A small v is a vacancy. For modes of H, r²SCAN passed a check against 43 measured lines, mostly stretches, in Si, Ge, III–V and II–VI compounds and oxides. Taking the anharmonic fundamental where one is given, it was 3.3% off on average and 12% at worst, and its changes between defects in one host were 15% off, with the right sign in all 61 that were over 3%. Ten of those stretches have only a harmonic value, which was 5% too high on average. With the same anharmonic shifts, HSE06 was about 4% off (mostly too high), PBEsol 6% (mostly too low) and RPBE 3%."], "members": [{"member": "-1", "note": "In r²SCAN it lies 103% above the host's phonon bands. The light atom with the largest share is H (97%), which is nearest to Ga at 1.83 Å and Ga at 1.84 Å.", "r²SCAN": 1509.0, "HSE06": 1512.0, "PBEsol": 1444.0, "RPBE": 1464.0}, {"member": "+1", "note": "In r²SCAN it lies 341% above the host's phonon bands. The light atom with the largest share is H (93%), which is nearest to N at 1.03 Å.", "r²SCAN": 3270.0, "HSE06": 3305.0, "PBEsol": 3084.0, "RPBE": 3181.0}], "agreement": {"margin": 10.0, "all methods": {"on_each_member's_sign": {"agree": 2, "disagree": 0}, "on_each_pair's_order": {"agree": 1, "disagree": 0}}, "HSE06 against r²SCAN": {"on_each_member's_sign": {"agree": 2, "disagree": 0}, "on_each_pair's_order": {"agree": 1, "disagree": 0}, "mean_difference": 19.0, "mean_absolute_difference_as_percent_of_the_mean_size": 0.8, "mean_absolute_difference_in_changes_between_members_as_percent_of_their_mean_size": 1.8}, "PBEsol against r²SCAN": {"on_each_member's_sign": {"agree": 2, "disagree": 0}, "on_each_pair's_order": {"agree": 1, "disagree": 0}, "mean_difference": -126.0, "mean_absolute_difference_as_percent_of_the_mean_size": 5.3, "mean_absolute_difference_in_changes_between_members_as_percent_of_their_mean_size": 6.9}, "RPBE against r²SCAN": {"on_each_member's_sign": {"agree": 2, "disagree": 0}, "on_each_pair's_order": {"agree": 1, "disagree": 0}, "mean_difference": -67.0, "mean_absolute_difference_as_percent_of_the_mean_size": 2.8, "mean_absolute_difference_in_changes_between_members_as_percent_of_their_mean_size": 2.5}}}]}